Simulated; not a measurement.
{"series": "The size of a vacancy of Zn in crystals with a gap, at the charge 0", "what_changes": "the host", "about": "These values are gathered from the members' own records, and the series may have further members that aren't given here. A pair of members is compared in the methods that have both. The methods disagree on it if two put it in opposite orders, each by more than any stated margin, and it's otherwise too close to tell if one is within that margin. Signs are counted likewise. A percentage is null where the mean size is within the margin. Agreement between methods doesn't show that they're right.", "quantities": [{"quantity": "the relaxation volume, in Å³", "methods_and_checks": ["Plane-wave PAW DFT, from supercells' stresses, with each method on its own lattice. Against measurements, and as a share of their mean size, HSE06 missed the volumes of 12 dopants in Si, Ge, GaAs and diamond by 20% on average, the pressure shifts of 16 levels in Si, Ge, GaAs and InP by 19%, and the traceless dipoles of 6 defects in Si and diamond by 26%, with every clear sign right. Most of those levels' shifts are largely the band's own. No other host was checked, and so no oxide or nitride."], "members": [{"member": "wurtzite ZnO", "HSE06": 4.7, "DD-r²SCAN": 4.5, "HSEsol": 3.1}, {"member": "zinc-blende ZnS", "HSE06": 2.4, "DD-r²SCAN": 1.1, "r²SCAN": 0.6}, {"member": "zinc-blende ZnSe", "HSE06": 1.4, "DD-r²SCAN": 0.3, "r²SCAN": -0.4, "HSEsol": -1.2}, {"member": "zinc-blende ZnTe", "HSE06": 1.1, "DD-r²SCAN": 0.1, "r²SCAN": -0.9, "HSEsol": -2.7}], "agreement": {"margin": 0.7, "all methods": {"on_each_member's_sign": {"agree": 1, "disagree": 2, "too_close_to_tell": 1}, "on_each_pair's_order": {"agree": 5, "disagree": 0, "too_close_to_tell": 1}}, "DD-r²SCAN against HSE06": {"on_each_member's_sign": {"agree": 2, "disagree": 0, "too_close_to_tell": 2}, "on_each_pair's_order": {"agree": 5, "disagree": 0, "too_close_to_tell": 1}, "mean_difference": -0.9, "mean_absolute_difference_as_percent_of_the_mean_size": 37.5, "mean_absolute_difference_in_changes_between_members_as_percent_of_their_mean_size": 28.8}, "HSEsol against HSE06": {"on_each_member's_sign": {"agree": 1, "disagree": 2}, "on_each_pair's_order": {"agree": 2, "disagree": 0, "too_close_to_tell": 1}, "mean_difference": -2.67, "mean_absolute_difference_as_percent_of_the_mean_size": 111.1, "mean_absolute_difference_in_changes_between_members_as_percent_of_their_mean_size": 61.1}, "r²SCAN against HSE06": {"on_each_member's_sign": {"agree": 0, "disagree": 1, "too_close_to_tell": 2}, "on_each_pair's_order": {"agree": 2, "disagree": 0, "too_close_to_tell": 1}, "mean_difference": -1.87, "mean_absolute_difference_as_percent_of_the_mean_size": 114.3, "mean_absolute_difference_in_changes_between_members_as_percent_of_their_mean_size": 15.4}}}]}